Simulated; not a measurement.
{"title": "Fe dissolved in IrAl", "series": ["Fe in intermetallic compounds, on a host atom's site", "Guests in IrAl, on the Al site", "Guests in IrAl, on the Ir site"], "method": "Plane-wave PAW DFT in our DFT code, in a neutral periodic cell of the ideal crystal, of fixed size, at 0 K, with no zero-point energy or spin–orbit coupling. The learned potential PET-OMat-S 1.0 proposed starting structures, and gives none of the values. r²SCAN relaxed them with quicker settings: a 2×2×2 k-mesh, a smearing of 0.2 eV, coarser grids, larger cores for a host's late metals, and plane waves that fade out around 390 eV. r²SCAN's energies are single points at those structures, on a 5×5×5 mesh (interpolated from a coarser one) with that cutoff at 570 eV and a search for lower electronic and magnetic states, and are extrapolated from a smearing of 0.1 eV to none. PBEsol, RPBE and optB86b-vdW gave single points on the coarse mesh, with spin only where r²SCAN has moments and with those structures stretched to each one's own lattice, and take r²SCAN's correction for the mesh.", "definitions": "A solution energy is that of putting one guest atom in the crystal, and is positive where that costs energy. The guest comes from body-centred cubic Fe, whose atoms' moments, in μB, are 2.6 in r²SCAN, 2.1 in PBEsol, 2.2 in RPBE and 2.1 in optB86b-vdW. A removed host atom joins its own pure element (face-centred cubic Ir; face-centred cubic Al), so energies for different sites aren't for one equilibrium. A relaxation volume is by how much the defect would swell a free crystal, from the cell's pressure. The strain energy is roughly what that swelling would take off the solution energy, and hasn't been taken off.", "known_errors": "These solution energies haven't been checked against measurements. In tests, a final mesh 1.6 times as dense moved 9 solution energies by 0.03 eV on average (0.9% of their size, and 0.06 eV at most). Cells of twice the size moved 15 solution energies by 0.05 eV on average (1.4% of their size, and 0.19 eV at most). VASP in our DFT code's place moved 9 solution energies by 0.01 eV on average (0.3% of their size, and 0.03 eV at most).", "doubts": ["Some of these results are doubtful; see the notes after them."], "host": {"name": "IrAl", "structure": "CsCl type", "space_group": "Pm-3m (221)", "r²SCAN lattice constants, Å": [2.994, 2.994, 2.994], "r²SCAN bulk modulus, GPa": 250, "supercell": "108 sites, at least 12.7 Å from their images", "formation energy, eV per atom": {"r²SCAN": -1.04, "PBEsol": -0.93, "RPBE": -0.92, "optB86b-vdW": -0.93}, "r²SCAN mean Bader charges, e": {"Ir": -2.33, "Al": 2.33}}, "sites": {"on the Ir site": {"solution energy, eV": {"against pure Ir": {"r²SCAN": 0.99, "PBEsol": 0.54, "RPBE": 0.68, "optB86b-vdW": 0.56}}, "agreement": "r²SCAN, PBEsol, RPBE and optB86b-vdW put it from 0.54 to 0.99 eV, a spread of 45% of r²SCAN's value.", "in r²SCAN": {"guest's nearest atoms' distances, Å": {"Al": [2.51, 2.52, 2.52, 2.52, 2.52, 2.52, 2.52, 2.52], "Ir": [3.01, 3.01, 3.01, 3.01, 3.02, 3.02]}, "guest's Bader charge, e": -1.2, "guest's Bader volume, Å³": 15.9, "guest's moment, μB": 1.31, "relaxation volume, Å³": -3.3, "guest's moment in the other methods, μB": {"PBEsol": 0.0, "RPBE": 0.65, "optB86b-vdW": 0.0}, "those distances in the perfect crystal, Å": {"Al": [2.59, 2.59, 2.59, 2.59, 2.59, 2.59, 2.59, 2.59], "Ir": [2.99, 2.99, 2.99, 2.99, 2.99, 2.99]}, "guest's distance from the site, Å": 0.0, "largest move of a host atom, Å": 0.08, "strain energy of the fixed cell, eV": 0.01, "atoms around the guest (x y z from it, Å)": "Al -1.45 -1.45 1.45; Al -1.45 1.45 -1.45; Al -1.45 -1.45 -1.45; Al -1.45 1.45 1.45; Al 1.45 -1.45 -1.45; Al 1.45 -1.45 1.45; Al 1.45 1.45 1.45; Al 1.45 1.45 -1.45; Ir 0.00 0.00 -3.01; Ir -3.01 0.00 0.00; Ir 0.00 0.00 3.01; Ir 0.00 3.01 0.00; Ir 0.00 -3.02 0.00; Ir 3.02 0.00 0.00"}}, "on the Al site": {"solution energy, eV": {"against pure Al": {"r²SCAN": 1.64, "PBEsol": 1.9, "RPBE": 1.6, "optB86b-vdW": 1.77}}, "agreement": "r²SCAN, PBEsol, RPBE and optB86b-vdW put it from 1.60 to 1.90 eV, a spread of 18% of r²SCAN's value.", "in r²SCAN": {"guest's nearest atoms' distances, Å": {"Ir": [2.61, 2.61, 2.61, 2.61, 2.61, 2.61, 2.61, 2.61], "Al": [2.98, 2.98, 2.98, 2.98, 2.98, 2.98]}, "guest's Bader charge, e": 0.83, "guest's Bader volume, Å³": 9.2, "guest's moment, μB": 3.26, "relaxation volume, Å³": 0.3, "those distances in the perfect crystal, Å": {"Ir": [2.59, 2.59, 2.59, 2.59, 2.59, 2.59, 2.59, 2.59], "Al": [2.99, 2.99, 2.99, 2.99, 2.99, 2.99]}, "guest's distance from the site, Å": 0.0, "largest move of a host atom, Å": 0.02, "strain energy of the fixed cell, eV": 0.0, "atoms around the guest (x y z from it, Å)": "Ir -1.51 -1.51 -1.51; Ir 1.51 -1.51 -1.51; Ir -1.51 -1.51 1.51; Ir 1.51 1.51 1.51; Ir 1.51 -1.51 1.51; Ir -1.51 1.51 1.51; Ir 1.51 1.51 -1.51; Ir -1.51 1.51 -1.51; Al 0.00 0.00 -2.98; Al 0.00 0.00 2.98; Al 2.98 0.00 0.00; Al -2.98 0.00 0.00; Al 0.00 -2.98 0.00; Al 0.00 2.98 0.00"}}}, "notes_on_the_results": {"doubts": ["In r²SCAN this ideal crystal would gain by forming vacancies at any chemical potentials, so a real one probably differs from it, and nothing is given for an equilibrium.", "In r²SCAN the guest and a vacancy on the Ir sites still repel by 0.23 eV when 5.19 Å apart. If that comes from the cell's size, that site's solution, binding and activation energies are off by up to as much."]}, "run_times": ["r²SCAN relaxation of the perfect supercell, in our DFT code (108 atoms): 48 s on 16 vCPUs (AMD EPYC).", "r²SCAN single points at the full cutoff, on the fine mesh with a search for lower electronic states, and on the coarse mesh, in our DFT code, 3 runs (108 atoms): 36 to 37 s each on one H100.", "single points in PBEsol, RPBE, optB86b-vdW, in our DFT code, 3 runs (108 atoms): 11 to 37 s each on one H100.", "relaxations of a reference crystal or molecule in each functional, in our DFT code, 8 runs (1 to 2 atoms): 6 to 29 s each on 8 vCPUs (AMD EPYC).", "a search for single sites' forms with the learned potential PET-OMat-S 1.0, which only proposes structures, 2 runs (108 atoms): 41 to 43 s each on 4 vCPUs (AMD EPYC).", "r²SCAN relaxations of one site, in our DFT code, 2 runs (108 atoms): 221 to 224 s each on 8 vCPUs (Intel Xeon 6975P-C)."]}